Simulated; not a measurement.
{"material": "P-4m2 AlInAs₂(112) [zincblende (110)] on Pmc2₁ AlInN₂(100) [wurtzite (11-20)]", "family": "junctions of semiconductors and insulators", "design": {"substrate": "AlInN2", "film": "AlInAs2", "fit": 1}, "method": "One abrupt interface between two stoichiometric slabs in vacuum, at 0 K, with the film strained to the substrate. Indices are on the axes of each space group's standard setting. Each crystal was relaxed beforehand in r²SCAN+rVV10 in VASP. The learned potential PET-MAD ranked its faces and endings, and with D3 chose the arrangement, and but for magnetic metals and some other magnets set the film's thinning and inner displacements and each slab's far face, which DFT holds as they are. r²SCAN+rVV10 in our DFT code (PAW, 480 eV, dipole correction) relaxed up to 6 Å on each side of the interface, and the same atoms of each slab alone, for up to three pairs of endings. The values are those of the pair with the highest work of separation less the cost of its two cuts, which is the potential's less what the bare slabs gain in DFT. Band edges are those of the unstrained bulk crystals in HSE06, plus any spin–orbit shift from r²SCAN in VASP, lined up by the atoms' potentials in each slab's middle, and followed to the interface along any field there.", "check_against_measurements": {"summary": "The valence offsets were compared with published measurements on 103 pairs, whatever face was measured, and the conduction offsets on 40, many of them derived from measured gaps. They were 0.91 and 0.93 eV off (root mean square). Half of the valence offsets were within 0.38 eV, but 19 missed by over 1 eV, and the worst by 3.9 eV. Sorted afterwards, those with a face that is said to be made neutral by a partly filled plane, or with a warning of a field, did no better than predicting no change, and those with a gap of over 6 eV were about 1.2 eV off. The work and the dipole are unchecked. About a fifth of the library was added after this comparison: most of its magnets, ordered alloys and semimetals, every crystal of over 24 atoms, and those with Pr, Nd or a noble gas.", "properties": {"valence offset": {"bar": "missed, with a mean error in a change of 0.92 eV, against a bar of 0.35 and 1.76 for predicting no change", "least_change_taken_as_resolved": "0.95 eV"}, "conduction offset": {"bar": "missed, with a mean error in a change of 0.70 eV, against a bar of 0.35 and 1.42 for predicting no change", "least_change_taken_as_resolved": "0.95 eV"}}}, "warnings": ["Under this face, AlInN₂'s ordered cell has planes with unlike shares of In and Al, where a random alloy's are alike. So its bare levels and the values belong to this ordering and ending, and needn't be the alloy's.", "AlInN₂ is a small ordered cell, which stands for a crystal whose mixed atoms are usually disordered. Its gap and band edges may differ from a random one's by a few tenths of an eV.", "AlInAs₂ is a small ordered cell, which stands for a crystal whose mixed atoms are usually disordered. Its gap and band edges may differ from a random one's by a few tenths of an eV.", "Nothing tests how far the two crystals would react in time, or whether this interface could be grown. Other faces, endings or oxygen contents can give very different values."], "substrate": {"formula": "AlInN2", "space_group": "Pmc2_1", "lattice_lengths_A": [3.288, 5.762, 5.368], "face": "(100)", "cells_in_the_ending": 1, "outer_planes_before_relaxing": "In₂N₂, Al₂N₂ at 1.6 Å", "on_the_relaxed_bare_face": "each element's outermost atom lies at a depth of 0.0 Å for N, 0.0 Å for In and 1.6 Å for Al", "hse06_gap_eV": 2.51, "r2scan_rvv10_gap_without_spin_orbit_coupling_eV": 1.75, "spin_orbit_coupling_included": true, "bare_ionisation_energy_eV": 5.72, "bare_electron_affinity_eV": 3.2}, "film": {"formula": "AlInAs2", "space_group": "P-4m2", "lattice_lengths_A": [4.14, 4.14, 5.898], "face": "(112)", "cells_in_the_ending": 1, "outer_planes_before_relaxing": "AlInAs₂, AlInAs₂ at 2.2 Å", "on_the_relaxed_bare_face": "each element's outermost atom lies at a depth of 0.0 Å for As, 0.8 Å for In and 0.9 Å for Al", "note": "The lattice lengths are the unstrained crystal's, and the bare levels the strained film's.", "hse06_gap_eV": 1.4, "r2scan_rvv10_gap_without_spin_orbit_coupling_eV": 1.22, "spin_orbit_coupling_included": true, "bare_ionisation_energy_eV": 5.26, "bare_electron_affinity_eV": 3.86}, "fit": "2 cells of AlInAs₂(112) on 3 of AlInN₂(100), with [1-10] along [010], in 92.8 Å² and 232 atoms; the film is strained by −1.6% and −3.1% in the plane and +1.7% along its normal", "values": {"valence_offset_eV": 1.09, "conduction_offset_eV": -0.02, "work_of_separation_J_per_m2": 1.42, "shortest_distance_across_A": 1.86, "interface_dipole_eV": 0.64, "alignment": "between types I and II, as the two conduction edges are nearly level"}, "standard_errors": {}, "definitions": {"valence_offset_eV": "The film's valence edge less the substrate's.", "conduction_offset_eV": "The film's conduction edge less the substrate's.", "work_of_separation_J_per_m2": "The energy to part the interface into two relaxed slabs, with the film still strained.", "shortest_distance_across_A": "The shortest distance between an atom of the substrate and one of the film.", "interface_dipole_eV": "How far joining raises the film's levels against the substrate's, from where a common vacuum level puts them."}, "search": ["the learned potential PET-MAD, with D3's dispersion, relaxed 32 placings of 2 pairs of endings, and has a work of separation of 1.47 J/m² for this one", "AlInN₂ ends, before relaxing and in one cell of its face, in In₂N₂, Al₂N₂ at 1.6 Å", "AlInAs₂ ends, before relaxing and in one cell of its face, in AlInAs₂, AlInAs₂ at 2.2 Å", "AlInN₂'s indices are on its ordered cell's axes, and its (100) is the (11-20) face of its parent wurtzite", "AlInAs₂'s indices are on its ordered cell's axes, and its (112) is the (110) face of its parent zincblende"], "other_endings": ["in the same DFT with AlInN₂ ending in Al₂N₂, In₂N₂ at 1.6 Å, which ranks 0.27 J/m² behind: valence offset +1.52 eV, conduction offset +0.40 eV, dipole −0.02 eV and work of separation 1.15 J/m², with a bare ionisation energy of 6.79 eV for AlInN₂ and Al–N nearest across (its joined cell's furthest atom, of Al, moved 0.70 Å)"], "bonding": "shortest distance across 1.86 Å (Al–N, the film's atom first); contacts within 1.17 times their covalent radii and 0.7 Å of both atoms' shortest: Al–N 2.2 per nm² at 1.86–1.89 Å, As–N 2.2 per nm² at 1.96 Å, In–N 1.1 per nm² at 2.16 Å, As–In 3.2 per nm² at 2.55–2.64 Å, In–In 1.1 per nm² at 2.62 Å", "structure": {"cell_A": [[0.0, 5.762, 0.0], [-16.105, 0.0, 0.0], [0.0, 0.0, 56.0]], "symbols": "Al Al N N In In N N Al Al N N In In N N Al Al N N In In N N Al Al N N In In N N Al Al N N In In N N Al Al N N In In N N Al Al N N In In N N Al Al N N In In N N Al Al N N In In N N Al Al N N In In N N Al Al N N In In N N Al Al N N In In N N Al Al N N In In N N Al Al N N In In N N Al Al N N In In N N Al Al N N In In N N Al Al N N In In N N Al Al N N In In N N As In Al As As In Al As As In Al As As In Al As As In Al As As In Al As As In Al As As In Al As As In Al As As In Al As As In Al As As In Al As As In Al As As In Al As As In Al As As In Al As As In Al As As In Al As As In Al As As In Al As As In Al As As In Al As", "substrate_atoms": 144, "positions_from_the_learned_potential_A": [[-7.98, 3.59, 7.57], [-10.66, 2.18, 7.57], [-6.23, 3.67, 7.26], [-8.91, 2.1, 7.26], [-10.76, 4.79, 8.84], [-8.08, 0.98, 8.84], [-8.59, 4.67, 8.97], [-5.9, 1.09, 8.96], [-8.04, 3.79, 10.6], [-10.72, 1.97, 10.6], [-6.15, 3.68, 10.55], [-8.83, 2.08, 10.55], [-10.73, 4.75, 12.21], [-8.05, 1.01, 12.21], [-8.55, 4.67, 12.21], [-5.87, 1.09, 12.21], [-8.04, 3.81, 13.86], [-10.73, 1.96, 13.86], [-6.16, 3.65, 13.86], [-8.85, 2.11, 13.86], [-10.73, 4.75, 15.5], [-8.05, 1.01, 15.5], [-8.55, 4.67, 15.5], [-5.87, 1.09, 15.5], [-8.04, 3.81, 17.15], [-10.73, 1.96, 17.15], [-6.16, 3.65, 17.15], [-8.85, 2.11, 17.15], [-10.73, 4.75, 18.79], [-8.05, 1.01, 18.79], [-8.55, 4.67, 18.79], [-5.87, 1.09, 18.79], [-8.04, 3.81, 20.43], [-10.73, 1.96, 20.43], [-6.16, 3.65, 20.43], [-8.85, 2.11, 20.43], [-10.72, 4.77, 22.04], [-8.06, 1.03, 22.08], [-8.55, 4.69, 22.05], [-5.88, 1.11, 22.11], [-8.09, 3.84, 23.67], [-10.75, 1.97, 23.66], [-6.19, 3.69, 23.75], [-8.88, 2.13, 23.74], [-10.85, 4.74, 25.39], [-8.3, 1.08, 25.49], [-8.66, 4.77, 25.26], [-6.07, 1.19, 25.36], [-2.61, 3.59, 7.57], [-5.29, 2.18, 7.57], [-0.86, 3.67, 7.26], [-3.54, 2.1, 7.26], [-5.39, 4.79, 8.84], [-2.71, 0.98, 8.84], [-3.22, 4.67, 8.97], [-0.54, 1.09, 8.96], [-2.67, 3.79, 10.6], [-5.35, 1.97, 10.6], [-0.78, 3.68, 10.55], [-3.47, 2.08, 10.55], [-5.36, 4.75, 12.21], [-2.68, 1.01, 12.21], [-3.18, 4.67, 12.21], [-0.5, 1.09, 12.21], [-2.67, 3.81, 13.86], [-5.36, 1.96, 13.86], [-0.8, 3.65, 13.86], [-3.48, 2.11, 13.86], [-5.36, 4.75, 15.5], [-2.68, 1.01, 15.5], [-3.18, 4.67, 15.5], [-0.5, 1.09, 15.5], [-2.67, 3.81, 17.15], [-5.36, 1.96, 17.15], [-0.8, 3.65, 17.15], [-3.48, 2.11, 17.15], [-5.36, 4.75, 18.79], [-2.68, 1.01, 18.79], [-3.18, 4.67, 18.79], [-0.5, 1.09, 18.79], [-2.67, 3.81, 20.43], [-5.36, 1.96, 20.43], [-0.8, 3.65, 20.43], [-3.48, 2.11, 20.43], [-5.37, 4.77, 22.06], [-2.7, 0.98, 22.08], [-3.21, 4.63, 22.12], [-0.54, 1.05, 21.96], [-2.71, 3.71, 23.75], [-5.37, 1.99, 23.72], [-0.84, 3.54, 23.71], [-3.49, 1.99, 23.84], [-5.51, 4.87, 25.36], [-2.4, 0.84, 25.35], [-3.34, 4.58, 25.41], [-0.32, 0.74, 24.95], [-13.35, 3.59, 7.57], [-16.03, 2.18, 7.57], [-11.6, 3.67, 7.26], [-14.28, 2.1, 7.26], [-0.03, 4.79, 8.84], [-13.45, 0.98, 8.84], [-13.96, 4.67, 8.97], [-11.27, 1.09, 8.96], [-13.4, 3.79, 10.6], [-16.09, 1.97, 10.6], [-11.52, 3.68, 10.55], [-14.2, 2.08, 10.55], [-16.1, 4.75, 12.21], [-13.42, 1.01, 12.21], [-13.92, 4.67, 12.21], [-11.24, 1.09, 12.21], [-13.41, 3.81, 13.86], [-16.09, 1.96, 13.86], [-11.53, 3.65, 13.86], [-14.22, 2.11, 13.86], [-16.1, 4.75, 15.5], [-13.42, 1.01, 15.5], [-13.92, 4.67, 15.5], [-11.24, 1.09, 15.5], [-13.41, 3.81, 17.15], [-16.09, 1.96, 17.15], [-11.53, 3.65, 17.15], [-14.22, 2.11, 17.15], [-16.1, 4.75, 18.79], [-13.42, 1.01, 18.79], [-13.92, 4.67, 18.79], [-11.24, 1.09, 18.79], [-13.41, 3.81, 20.43], [-16.09, 1.96, 20.43], [-11.53, 3.65, 20.43], [-14.22, 2.11, 20.43], [-0.03, 4.73, 22.12], [-13.42, 0.98, 22.05], [-13.93, 4.66, 22.09], [-11.25, 1.08, 22.07], [-13.36, 3.78, 23.69], [-16.09, 1.88, 23.56], [-11.5, 3.67, 23.69], [-14.2, 2.11, 23.68], [-16.09, 4.52, 25.43], [-13.84, 0.98, 25.42], [-13.69, 4.59, 25.41], [-11.34, 1.12, 25.32], [-6.61, 1.91, 48.74], [-4.48, 3.08, 47.92], [-0.51, 3.02, 47.91], [-2.4, 1.69, 48.53], [-0.56, 4.87, 46.34], [-6.53, 0.65, 46.41], [-2.48, 0.6, 46.34], [-4.42, 4.91, 46.11], [-2.55, 1.99, 44.28], [-0.44, 3.48, 44.13], [-4.5, 3.45, 44.13], [-6.42, 1.95, 44.1], [-4.56, 4.89, 42.15], [-2.46, 0.62, 42.05], [-6.49, 0.6, 42.05], [-0.36, 4.88, 41.95], [-6.56, 2.01, 40.03], [-4.46, 3.5, 39.94], [-0.44, 3.48, 39.93], [-2.36, 2.0, 39.84], [-0.5, 4.89, 37.92], [-6.45, 0.62, 37.83], [-2.43, 0.6, 37.82], [-4.36, 4.88, 37.73], [-2.5, 2.01, 35.81], [-0.4, 3.5, 35.72], [-4.43, 3.48, 35.71], [-6.36, 2.0, 35.62], [-4.5, 4.89, 33.7], [-2.4, 0.62, 33.61], [-6.43, 0.6, 33.6], [-8.36, 4.88, 33.51], [-6.55, 2.0, 31.5], [-4.49, 3.54, 31.46], [-0.4, 3.4, 31.62], [-2.39, 2.04, 31.48], [-0.47, 4.84, 29.72], [-6.35, 0.78, 29.18], [-2.44, 0.46, 29.68], [-4.36, 4.85, 29.15], [-2.38, 1.8, 27.73], [-8.26, 3.59, 27.06], [-3.57, 3.71, 27.05], [-5.82, 2.32, 26.9], [-14.67, 1.91, 48.74], [-12.53, 3.08, 47.92], [-8.56, 3.02, 47.91], [-10.45, 1.69, 48.53], [-8.61, 4.87, 46.34], [-14.58, 0.65, 46.41], [-10.53, 0.6, 46.34], [-12.48, 4.91, 46.11], [-10.6, 1.99, 44.28], [-8.5, 3.48, 44.13], [-12.55, 3.45, 44.13], [-14.47, 1.95, 44.1], [-12.61, 4.89, 42.15], [-10.51, 0.62, 42.05], [-14.54, 0.6, 42.05], [-8.42, 4.88, 41.95], [-14.61, 2.01, 40.03], [-12.51, 3.5, 39.94], [-8.49, 3.48, 39.93], [-10.41, 2.0, 39.84], [-8.56, 4.89, 37.92], [-14.51, 0.62, 37.83], [-10.49, 0.6, 37.82], [-12.41, 4.88, 37.73], [-10.55, 2.01, 35.81], [-8.45, 3.5, 35.72], [-12.48, 3.48, 35.71], [-14.41, 2.0, 35.62], [-12.55, 4.89, 33.7], [-10.45, 0.62, 33.61], [-14.48, 0.6, 33.6], [-0.3, 4.88, 33.51], [-14.5, 2.07, 31.72], [-12.37, 3.52, 31.47], [-8.43, 3.55, 31.39], [-10.31, 1.98, 31.27], [-8.51, 4.99, 29.24], [-14.4, 0.44, 29.78], [-10.5, 0.72, 29.14], [-12.28, 4.86, 29.17], [-10.77, 2.07, 26.86], [-0.3, 3.26, 27.7], [-13.05, 3.9, 27.03], [-14.19, 1.97, 27.73]], "relaxed_positions_A": [[-7.98, 3.59, 7.57], [-10.66, 2.18, 7.57], [-6.23, 3.67, 7.26], [-8.91, 2.1, 7.26], [-10.76, 4.79, 8.84], [-8.08, 0.98, 8.84], [-8.59, 4.67, 8.97], [-5.9, 1.09, 8.96], [-8.04, 3.79, 10.6], [-10.72, 1.97, 10.6], [-6.15, 3.68, 10.55], [-8.83, 2.08, 10.55], [-10.73, 4.75, 12.21], [-8.05, 1.01, 12.21], [-8.55, 4.67, 12.21], [-5.87, 1.09, 12.21], [-8.04, 3.81, 13.86], [-10.73, 1.96, 13.86], [-6.16, 3.65, 13.86], [-8.85, 2.11, 13.86], [-10.73, 4.75, 15.5], [-8.05, 1.01, 15.5], [-8.55, 4.67, 15.5], [-5.87, 1.09, 15.5], [-8.04, 3.81, 17.15], [-10.73, 1.96, 17.15], [-6.16, 3.65, 17.15], [-8.85, 2.11, 17.15], [-10.73, 4.75, 18.79], [-8.05, 1.01, 18.79], [-8.55, 4.67, 18.79], [-5.87, 1.09, 18.79], [-8.04, 3.81, 20.43], [-10.73, 1.96, 20.43], [-6.16, 3.65, 20.43], [-8.85, 2.11, 20.43], [-10.74, 4.77, 22.08], [-8.07, 0.99, 22.07], [-8.56, 4.66, 22.05], [-5.89, 1.1, 22.1], [-8.09, 3.77, 23.66], [-10.74, 1.99, 23.68], [-6.2, 3.67, 23.73], [-8.86, 2.07, 23.72], [-10.86, 4.66, 25.54], [-8.29, 0.93, 25.43], [-8.63, 4.62, 25.24], [-6.1, 1.16, 25.38], [-2.61, 3.59, 7.57], [-5.29, 2.18, 7.57], [-0.86, 3.67, 7.26], [-3.54, 2.1, 7.26], [-5.39, 4.79, 8.84], [-2.71, 0.98, 8.84], [-3.22, 4.67, 8.97], [-0.54, 1.09, 8.96], [-2.67, 3.79, 10.6], [-5.35, 1.97, 10.6], [-0.78, 3.68, 10.55], [-3.47, 2.08, 10.55], [-5.36, 4.75, 12.21], [-2.68, 1.01, 12.21], [-3.18, 4.67, 12.21], [-0.5, 1.09, 12.21], [-2.67, 3.81, 13.86], [-5.36, 1.96, 13.86], [-0.8, 3.65, 13.86], [-3.48, 2.11, 13.86], [-5.36, 4.75, 15.5], [-2.68, 1.01, 15.5], [-3.18, 4.67, 15.5], [-0.5, 1.09, 15.5], [-2.67, 3.81, 17.15], [-5.36, 1.96, 17.15], [-0.8, 3.65, 17.15], [-3.48, 2.11, 17.15], [-5.36, 4.75, 18.79], [-2.68, 1.01, 18.79], [-3.18, 4.67, 18.79], [-0.5, 1.09, 18.79], [-2.67, 3.81, 20.43], [-5.36, 1.96, 20.43], [-0.8, 3.65, 20.43], [-3.48, 2.11, 20.43], [-5.36, 4.76, 22.06], [-2.67, 1.01, 22.11], [-3.21, 4.64, 22.13], [-0.52, 1.07, 21.98], [-2.71, 3.72, 23.77], [-5.39, 1.98, 23.72], [-0.85, 3.58, 23.72], [-3.53, 2.01, 23.85], [-5.54, 4.84, 25.34], [-2.51, 0.84, 25.4], [-3.39, 4.56, 25.45], [-0.49, 0.83, 24.98], [-13.35, 3.59, 7.57], [-16.03, 2.18, 7.57], [-11.6, 3.67, 7.26], [-14.28, 2.1, 7.26], [-0.03, 4.79, 8.84], [-13.45, 0.98, 8.84], [-13.96, 4.67, 8.97], [-11.27, 1.09, 8.96], [-13.4, 3.79, 10.6], [-16.09, 1.97, 10.6], [-11.52, 3.68, 10.55], [-14.2, 2.08, 10.55], [-16.1, 4.75, 12.21], [-13.42, 1.01, 12.21], [-13.92, 4.67, 12.21], [-11.24, 1.09, 12.21], [-13.41, 3.81, 13.86], [-16.09, 1.96, 13.86], [-11.53, 3.65, 13.86], [-14.22, 2.11, 13.86], [-16.1, 4.75, 15.5], [-13.42, 1.01, 15.5], [-13.92, 4.67, 15.5], [-11.24, 1.09, 15.5], [-13.41, 3.81, 17.15], [-16.09, 1.96, 17.15], [-11.53, 3.65, 17.15], [-14.22, 2.11, 17.15], [-16.1, 4.75, 18.79], [-13.42, 1.01, 18.79], [-13.92, 4.67, 18.79], [-11.24, 1.09, 18.79], [-13.41, 3.81, 20.43], [-16.09, 1.96, 20.43], [-11.53, 3.65, 20.43], [-14.22, 2.11, 20.43], [-0.04, 4.74, 22.13], [-13.43, 1.01, 22.08], [-13.94, 4.67, 22.07], [-11.24, 1.1, 22.07], [-13.38, 3.82, 23.69], [-16.1, 1.9, 23.63], [-11.51, 3.68, 23.7], [-14.2, 2.13, 23.72], [-16.08, 4.65, 25.43], [-13.54, 1.05, 25.43], [-13.85, 4.68, 25.33], [-11.24, 1.15, 25.35], [-6.55, 1.87, 48.79], [-4.41, 3.04, 47.97], [-0.45, 2.99, 47.96], [-2.34, 1.65, 48.59], [-0.49, 4.83, 46.39], [-6.46, 0.61, 46.46], [-2.41, 0.56, 46.39], [-4.36, 4.87, 46.16], [-2.49, 1.95, 44.33], [-0.38, 3.45, 44.18], [-4.43, 3.42, 44.18], [-6.35, 1.92, 44.15], [-4.49, 4.85, 42.2], [-2.39, 0.59, 42.1], [-6.42, 0.56, 42.1], [-0.3, 4.84, 42.01], [-6.49, 1.97, 40.08], [-4.39, 3.47, 39.99], [-0.37, 3.44, 39.99], [-2.3, 1.96, 39.89], [-0.44, 4.85, 37.97], [-6.39, 0.59, 37.88], [-2.37, 0.56, 37.87], [-4.29, 4.84, 37.78], [-2.44, 1.97, 35.86], [-0.33, 3.47, 35.77], [-4.37, 3.44, 35.76], [-6.29, 1.96, 35.67], [-4.43, 4.85, 33.75], [-2.33, 0.59, 33.66], [-6.36, 0.56, 33.65], [-8.29, 4.84, 33.56], [-6.47, 1.95, 31.57], [-4.41, 3.48, 31.51], [-0.33, 3.42, 31.61], [-2.3, 2.0, 31.52], [-0.39, 4.76, 29.64], [-6.3, 0.74, 29.24], [-2.35, 0.4, 29.7], [-4.32, 4.82, 29.21], [-2.41, 1.8, 27.78], [-8.35, 3.61, 27.13], [-3.59, 3.7, 27.09], [-5.9, 2.33, 26.95], [-14.6, 1.87, 48.79], [-12.46, 3.04, 47.97], [-8.5, 2.99, 47.96], [-10.39, 1.65, 48.59], [-8.55, 4.83, 46.39], [-14.51, 0.61, 46.46], [-10.47, 0.56, 46.39], [-12.41, 4.87, 46.16], [-10.54, 1.95, 44.33], [-8.43, 3.45, 44.18], [-12.48, 3.42, 44.18], [-14.4, 1.92, 44.15], [-12.55, 4.85, 42.2], [-10.44, 0.59, 42.1], [-14.48, 0.56, 42.1], [-8.35, 4.84, 42.01], [-14.54, 1.97, 40.08], [-12.44, 3.47, 39.99], [-8.42, 3.44, 39.99], [-10.35, 1.96, 39.89], [-8.49, 4.85, 37.97], [-14.44, 0.59, 37.88], [-10.42, 0.56, 37.87], [-12.35, 4.84, 37.78], [-10.49, 1.97, 35.86], [-8.39, 3.47, 35.77], [-12.42, 3.44, 35.76], [-14.34, 1.96, 35.67], [-12.49, 4.85, 33.75], [-10.38, 0.59, 33.66], [-14.42, 0.56, 33.65], [-0.24, 4.84, 33.56], [-14.47, 2.03, 31.76], [-12.35, 3.49, 31.51], [-8.37, 3.47, 31.47], [-10.27, 1.94, 31.33], [-8.42, 4.92, 29.39], [-14.37, 0.47, 29.74], [-10.45, 0.55, 29.24], [-12.31, 4.8, 29.25], [-10.29, 1.71, 26.97], [-0.24, 3.12, 27.55], [-12.99, 4.08, 26.9], [-13.99, 2.06, 27.73]], "largest_force_eV_per_A": 0.034}, "run_times": ["structure search with the learned potential PET-MAD and D3 (232 atoms): 372 s on 16 vCPUs (Intel Xeon).", "r²SCAN+rVV10 potentials and edges of a bulk crystal in our DFT code, 2 runs (4 to 8 atoms): 4 to 5 s each on 16 vCPUs (AMD EPYC).", "HSE06 band edges of a bulk crystal in our DFT code, 2 runs (4 to 8 atoms): 7 to 9 s each on 16 vCPUs (AMD EPYC).", "r²SCAN+rVV10 relaxation of a slab in our DFT code, 5 runs (88 to 232 atoms): 115 to 3,346 s each on 16 vCPUs (AMD EPYC, Intel Xeon).", "r²SCAN+rVV10 single point of a slab in our DFT code, 5 runs (88 to 232 atoms): 62 to 520 s each on 16 vCPUs (AMD EPYC, Intel Xeon)."]}